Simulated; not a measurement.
{"series": "Local modes of Ag_Zn–Si_Zn in wurtzite ZnO, by charge", "what_changes": "the charge", "about": "These values are gathered from the members' own records, and the series may have further members that aren't given here. A pair of members is compared in the methods that have both. The methods disagree on it if two put it in opposite orders, each by more than any stated margin, and it's otherwise too close to tell if one is within that margin. Signs are counted likewise. A percentage is null where the mean size is within the margin. Agreement between methods doesn't show that they're right.", "quantities": [{"quantity": "the harmonic wavenumber of the highest local vibrational mode of the defect's light atoms and their neighbours, in cm⁻¹", "methods_and_checks": ["Plane-wave PAW DFT in VASP, by finite displacements, in cells of 64 to 224 sites. Each method relaxes the defect itself, on one fixed lattice. A mode counts as local only outside the host's phonon bands, so a defect with none may still vibrate faster than one whose mode lies in a gap between them. Another method's value is for the mode that is highest in r²SCAN, though it may not be that method's own highest. It's r²SCAN's value times their ratio, which may be from a smaller cell or fewer k-points. A small v is a vacancy. For modes of heavier atoms, r²SCAN passed a check against 45 measured lines in semiconductors, with none in an oxide. It found no mode for one. Its harmonic values of the rest were 2.0% off on average and 9% at worst, and its changes between defects in one host were 8% off, with the right sign in 269 of the 270 that were over 3%. HSE06 was about 2% off, and PBEsol and RPBE 3 to 4% too low."], "members": [{"member": "+1", "note": "In r²SCAN it lies 55% above the host's phonon bands. The light atom with the largest share is Si (41%), which is nearest to O at 1.63 Å and O at 1.66 Å.", "r²SCAN": 905.0, "HSE06": 920.0, "PBEsol": 876.0, "RPBE": 899.0}, {"member": "+2", "note": "In r²SCAN it lies 53% above the host's phonon bands. The light atom with the largest share is Si (42%), which is nearest to O at 1.63 Å and O at 1.67 Å.", "r²SCAN": 892.0, "HSE06": 906.0, "PBEsol": 865.0, "RPBE": 886.0}], "agreement": {"margin": 10.0, "all methods": {"on_each_member's_sign": {"agree": 2, "disagree": 0}, "on_each_pair's_order": {"agree": 1, "disagree": 0}}, "HSE06 against r²SCAN": {"on_each_member's_sign": {"agree": 2, "disagree": 0}, "on_each_pair's_order": {"agree": 1, "disagree": 0}, "mean_difference": 14.5, "mean_absolute_difference_as_percent_of_the_mean_size": 1.6, "mean_absolute_difference_in_changes_between_members_as_percent_of_their_mean_size": 7.7}, "PBEsol against r²SCAN": {"on_each_member's_sign": {"agree": 2, "disagree": 0}, "on_each_pair's_order": {"agree": 1, "disagree": 0}, "mean_difference": -28.0, "mean_absolute_difference_as_percent_of_the_mean_size": 3.1, "mean_absolute_difference_in_changes_between_members_as_percent_of_their_mean_size": 15.4}, "RPBE against r²SCAN": {"on_each_member's_sign": {"agree": 2, "disagree": 0}, "on_each_pair's_order": {"agree": 1, "disagree": 0}, "mean_difference": -6.0, "mean_absolute_difference_as_percent_of_the_mean_size": 0.7, "mean_absolute_difference_in_changes_between_members_as_percent_of_their_mean_size": 0.0}}}]}